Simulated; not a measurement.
{"formula": "FrZnF4", "space_group": "I4/mcm", "property": "effective masses", "method": {"name": "r²SCAN without spin–orbit coupling or phonons, as the bare bands' conductivity masses, averaged over each edge's carriers at 300 K", "program": "The DFT code and BoltzTraP2 26.3.1", "known_error": "We have no test on magnets, whose masses depend strongly on the functional."}, "notes": ["A carrier's mass is the harmonic mean over directions.", "The distance to the next band is the least at one k-point, among the states within 0.1 eV of the edge.", "Spin–orbit coupling on its heavy atoms can change the masses markedly.", "The moments are held in their order, which a real crystal may have lost at 300 K. Another order, even of nearly the same energy, can halve or double a heavy mass.", "Values are capped at 50 mₑ. A heavier mass is only rough, and the interpolation's noise can make it far too light.", "The remaining notes are on the crystal's structure and ground state.", "Nearly all the compounds of Fr from which the hull is built are copies of like elements' compounds, so a missing competing phase is likelier than usual.", "r²SCAN can choose the wrong magnetic order, or give one to a crystal that really has none."], "caution": "Some of these results are doubtful; see the notes after them.", "values": {"electron_mass_mₑ": 2.2, "electron_masses_by_direction_mₑ": {"in the ab plane": 1.5, "along c": "over 50"}, "electron_density_of_states_mass_mₑ": 11, "effective_density_of_conduction_states_at_300_K_per_cm3": 9.1e+20, "distance_to_the_next_conduction_band_of_its_spin_eV": 0.0, "hole_mass_mₑ": 2.9, "hole_masses_by_direction_mₑ": {"in the ab plane": 3.2, "along c": 2.4}, "hole_density_of_states_mass_mₑ": 9.0, "effective_density_of_valence_states_at_300_K_per_cm3": 6.8e+20, "distance_to_the_next_valence_band_of_its_spin_eV": 0.0}, "structure": {"cell": {"a": 5.698, "c": 12.566}, "sites": [["Fr", "4a", 0, 0, 0.25], ["Zn", "4d", 0, 0.5, 0], ["F", "8g", 0, 0.5, 0.1459], ["F", "8h", 0.2347, 0.7347, 0]], "relaxed_in": "r²SCAN", "starting_structure": "a guess, made by putting other elements into another crystal's structure, with its cell estimated from like compounds, by learned potentials and a fit to DFT's volumes"}, "ground_state": {"method": "r²SCAN", "program": "dft", "energy_above_hull_meV_per_atom": 0, "magnetic_order": "antiferromagnetic"}, "notes_on_the_results": {"notes": ["Electrons: 1.50 mₑ in the ab plane and 60 along c, with a harmonic mean of 2.22. Their density-of-states mass, with all bands and valleys, is 10.9 mₑ. At the edge's own wavevector, the next band of its spin lies 0.33 eV higher. Among the states within 0.1 eV of the edge, that vertical distance falls to zero.", "Two bands of one spin meet at the valence top, to within 5 meV.", "The gap of these bands, 0.70 eV, is well under HSE06's, 1.87, so their edges may be other states than the real ones, or have other shapes.", "The magnetic cell is twice as large as the crystal's primitive cell. That folds the bands, so the next band can be the same one, brought from another wavevector.", "The remaining notes are on the crystal's structure and ground state.", "The crystal's relaxation began in space group C2/c with 12 atoms in the primitive cell, and ended within 0.03 Å of the higher symmetry of space group I4/mcm.", "Where a spin is spread over several atoms, as here, the gap in r²SCAN was typically about half of HSE06's in our tests."]}, "run_times": {"this_property": ["r²SCAN single point with band energies, 9 runs (24 atoms, 100 k-points, spin-polarised): from 22 s (bands at 1 k-point) to 4.2 min (bands at 269 k-points) on 16 vCPUs, summing to 19 min.", "BoltzTraP2, band interpolation and Boltzmann transport (24 atoms, 28 bands, 706 irreducible k-points): 31 s on 4 vCPUs (Intel Xeon).", "Together these used 5.0 vCPU-hours."]}}